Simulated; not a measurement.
{"material": "Pnnm PtGe₂(110) on Pm-3m SrTiO₃(100)", "family": "metals on semiconductors and insulators", "design": {"substrate": "SrTiO3", "film": "PtGe2", "fit": 1}, "method": "One abrupt interface between two stoichiometric slabs in vacuum, at 0 K, with the film strained to the substrate. Indices are on the axes of each space group's standard setting. Each crystal was relaxed beforehand in r²SCAN+rVV10 in VASP. The learned potential PET-MAD ranked its faces and endings, and with D3 chose the arrangement, and but for magnetic metals and some other magnets set the film's thinning and inner displacements and each slab's far face, which DFT holds as they are. r²SCAN+rVV10 in our DFT code (PAW, 480 eV, dipole correction) relaxed up to 6 Å on each side of the interface, and the same atoms of each slab alone, for up to three pairs of endings. The values are those of the pair with the highest work of separation less the cost of its two cuts, which is the potential's less what the bare slabs gain in DFT. Band edges are those of the unstrained bulk crystals in HSE06, plus any spin–orbit shift from r²SCAN in VASP, lined up by the atoms' potentials in each slab's middle, and followed to the interface along any field there.", "check_against_measurements": {"summary": "The barriers were compared with published measurements on 249 pairs, whatever face was measured and with a pair's two barriers related by its measured gap, and were 0.45 eV off for electrons and 0.53 for holes (root mean square), with the largest misses on wide gaps. Their differences between two substrates under one metal beat predicting none, though for electrons only narrowly without the gaps of over 5 eV, but those between two metals on one substrate didn't: they were 0.44 eV off against 0.38, though 70% of those measured at 0.2 eV or more had the right sign. The works were compared with those of 62 pairs, mostly from liquid drops on ceramics or glass and then raised by 28% (the median by which the solid metals' calculated surface energies exceed their liquids' measured surface tensions), and were 0.76 J/m² too high on average, most of all on nitrides, SiC and diamond, and their differences were worse than predicting none (1.04 against 0.54 J/m²). The dipole is unchecked. Where two metals' barriers were calculated to differ by 0.65 eV or more, the measured difference was typically a third of that, so a ranking of metals is the calculation's, and may not hold in real contacts. The 25 electron barriers that were calculated at 0.6 eV or less, with 1.5 eV or more for holes, were 0.5 eV too low on average. About a fifth of the library was added after this comparison: most of its magnets, ordered alloys and semimetals, every crystal of over 24 atoms, and those with Pr, Nd or a noble gas. Eleven electron barriers with those metals, seven of them Cr's, were then 0.77 eV off, or 0.43 without Cr on BN, which was 2.2 eV too low. Three more were stopped unfinished.", "properties": {"electron barrier": {"bar": "missed, with an error in a change of substrate of 0.63 eV, against a bar of 0.40 and 1.31 for predicting no change", "least_change_taken_as_resolved": "0.65 eV"}, "hole barrier": {"bar": "missed, with an error in a change of substrate of 0.80 eV, against a bar of 0.40 and 1.71 for predicting no change", "least_change_taken_as_resolved": "0.8 eV"}}, "failed": {"a barrier's change between two metals on one substrate": "an error of 0.44 eV, against a bar of 0.40 and 0.38 for predicting no change", "work of separation": "an error in a change of 1.04 J/m², against a bar of 0.45 and 0.54 for predicting no change"}}, "known_limit": "Against measurements of liquid metals on crystals with a gap, this method's works of separation did worse than predicting no change. They are those of ideal, clean faces, and can be many times the measured ones, above all on diamond, SiC and nitrides.", "warnings": ["Nothing tests whether the two crystals would react, or whether this interface could be grown. Other faces, endings or oxygen contents can give very different values."], "caution": "Some of these results are doubtful; see the notes after them.", "substrate": {"formula": "SrTiO3", "space_group": "Pm-3m", "lattice_lengths_A": [3.902, 3.902, 3.902], "face": "(100)", "cells_in_the_ending": 1, "outer_planes_before_relaxing": "SrO, TiO₂ at 2.0 Å", "hse06_gap_eV": 3.34, "r2scan_rvv10_gap_without_spin_orbit_coupling_eV": 2.27, "spin_orbit_coupling_included": true, "bare_ionisation_energy_eV": 4.59, "bare_electron_affinity_eV": 1.25}, "film": {"formula": "PtGe2", "space_group": "Pnnm", "lattice_lengths_A": [5.759, 6.216, 2.939], "face": "(110)", "cells_in_the_ending": 1, "outer_planes_before_relaxing": "Ge, Ge at 1.1 Å, Pt₂ at 1.9 Å, Ge at 2.8 Å", "note": "The lattice lengths are the unstrained crystal's, and the bare levels the strained film's.", "bare_work_function_eV": 4.45}, "fit": "3 cells of PtGe₂(110) on 5 of SrTiO₃(100), with [001] along [012], in 76.1 Å² and 179 atoms; the film is strained by +3.0% and −1.0% in the plane and −0.1% along its normal", "values": {"electron_barrier_eV": 0.34, "hole_barrier_eV": 2.99, "work_of_separation_J_per_m2": 0.78, "shortest_distance_across_A": 1.88, "interface_dipole_eV": 2.85}, "standard_errors": {"work_of_separation_J_per_m2": 0.02, "electron_barrier_eV": 0.21, "hole_barrier_eV": 0.21, "interface_dipole_eV": 1.23, "shortest_distance_across_A": 0.03}, "definitions": {"electron_barrier_eV": "The substrate's conduction edge less the Fermi level.", "hole_barrier_eV": "The Fermi level less the substrate's valence edge.", "work_of_separation_J_per_m2": "The energy to part the interface into two relaxed slabs, with the film still strained.", "shortest_distance_across_A": "The shortest distance between an atom of the substrate and one of the film.", "interface_dipole_eV": "How far joining raises the film's levels against the substrate's, from where a common vacuum level puts them.", "standard_errors": "Rough allowances for tied endings, a field in a slab, charge in r²SCAN's bands or a semimetal's gap on the k-mesh. They aren't statistical, and leave out the method's own error."}, "search": ["the learned potential PET-MAD, with D3's dispersion, relaxed 32 placings of 2 pairs of endings, and has a work of separation of 0.79 J/m² for this one", "SrTiO₃ ends, before relaxing and in one cell of its face, in SrO, TiO₂ at 2.0 Å", "PtGe₂ ends, before relaxing and in one cell of its face, in Ge, Ge at 1.1 Å, Pt₂ at 1.9 Å, Ge at 2.8 Å"], "other_endings": ["in the same DFT with SrTiO₃ ending in TiO₂, SrO at 2.0 Å, which ranks 0.03 J/m² behind: electron barrier 0.20 eV, hole barrier 3.14 eV, dipole +0.42 eV and work of separation 0.75 J/m² (its joined cell's furthest atom, of Ge, moved 1.35 Å; less sure, for charge in r²SCAN's own bands and a rearranged joined cell)", "another pair of endings ties with the first, in this ranking or in the potential's alone, so its values could have come first"], "bonding": "shortest distance across 1.88 Å (Ge–O, the film's atom first); contacts within 1.17 times their covalent radii and 0.7 Å of both atoms' shortest: Ge–O 2.6 per nm² at 1.88–1.90 Å, Ge–Sr 5.3 per nm² at 2.99–3.55 Å, Pt–Sr 2.6 per nm² at 3.65–3.76 Å", "structure": {"cell_A": [[3.902, 7.804, 0.0], [-7.804, 3.902, 0.0], [0.0, 0.0, 44.8]], "symbols": "Ti O O Sr O Ti O O Sr O Ti O O Sr O Ti O O Sr O Ti O O Sr O Ti O O Sr O Ti O O Sr O Ti O O Sr O Ti O O Sr O Ti O O Sr O Ti O O Sr O Ti O O Sr O Ti O O Sr O Ti O O Sr O Ti O O Sr O Ti O O Sr O Ti O O Sr O Ti O O Sr O Ti O O Sr O Ti O O Sr O Ti O O Sr O Ti O O Sr O Ti O O Sr O Ti O O Sr O Ti O O Sr O Ge Ge Pt Pt Ge Ge Ge Ge Pt Pt Ge Ge Ge Ge Pt Pt Ge Ge Ge Ge Pt Pt Ge Ge Ge Ge Pt Pt Ge Ge Ge Ge Pt Pt Ge Ge Ge Ge Pt Pt Ge Ge Ge Ge Pt Pt Ge Ge Ge Ge Pt Pt Ge Ge", "substrate_atoms": 125, "positions_from_the_learned_potential_A": [[-2.01, 5.81, 7.01], [-3.86, 5.88, 6.92], [-1.91, 3.94, 6.92], [-3.94, 3.89, 8.75], [-1.93, 5.86, 8.85], [-1.99, 5.85, 10.82], [-3.88, 5.85, 10.8], [-1.92, 3.9, 10.8], [-3.9, 3.9, 12.74], [-1.95, 5.85, 12.74], [-1.95, 5.85, 14.69], [-3.9, 5.85, 14.69], [-1.95, 3.9, 14.69], [-3.9, 3.9, 16.64], [-1.95, 5.85, 16.64], [-1.95, 5.85, 18.59], [-3.9, 5.85, 18.59], [-1.95, 3.9, 18.59], [-3.84, 3.92, 20.5], [-2.01, 5.89, 20.52], [-1.96, 5.87, 22.57], [-3.92, 5.85, 22.6], [-1.95, 3.88, 22.43], [-3.67, 3.78, 24.34], [-1.8, 5.76, 24.37], [-2.01, 9.71, 7.01], [-3.86, 9.78, 6.92], [-1.91, 7.84, 6.92], [-3.94, 7.79, 8.75], [-1.93, 9.76, 8.85], [-1.99, 9.75, 10.82], [-3.88, 9.76, 10.8], [-1.92, 7.8, 10.8], [-3.9, 7.8, 12.74], [-1.95, 9.76, 12.74], [-1.95, 9.76, 14.69], [-3.9, 9.76, 14.69], [-1.95, 7.8, 14.69], [-3.9, 7.8, 16.64], [-1.95, 9.76, 16.64], [-1.95, 9.76, 18.59], [-3.9, 9.76, 18.59], [-1.95, 7.8, 18.59], [-3.92, 7.8, 20.5], [-1.93, 9.79, 20.6], [-1.95, 9.78, 22.45], [-3.87, 9.8, 22.53], [-1.97, 7.85, 22.59], [-4.01, 7.91, 24.2], [-2.02, 9.78, 24.74], [-5.91, 5.81, 7.01], [0.05, 1.98, 6.92], [-5.81, 3.94, 6.92], [3.87, 7.79, 8.75], [-5.83, 5.86, 8.85], [-5.9, 5.85, 10.82], [0.02, 1.95, 10.8], [-5.82, 3.9, 10.8], [0.0, 0.0, 12.74], [-5.85, 5.85, 12.74], [-5.85, 5.85, 14.69], [0.0, 1.95, 14.69], [-5.85, 3.9, 14.69], [0.0, 0.0, 16.64], [-5.85, 5.85, 16.64], [-5.85, 5.85, 18.59], [0.0, 1.95, 18.59], [-5.85, 3.9, 18.59], [3.85, 7.81, 20.5], [-5.81, 5.79, 20.58], [-5.85, 5.83, 22.46], [0.02, 1.91, 22.46], [-5.81, 3.9, 22.66], [3.84, 7.81, 24.36], [-6.02, 6.0, 24.58], [1.89, 5.81, 7.01], [0.05, 5.88, 6.92], [-5.81, 7.84, 6.92], [-0.03, 3.89, 8.75], [1.97, 5.86, 8.85], [1.91, 5.85, 10.82], [0.02, 5.85, 10.8], [-5.82, 7.8, 10.8], [0.0, 3.9, 12.74], [1.95, 5.85, 12.74], [1.95, 5.85, 14.69], [0.0, 5.85, 14.69], [1.95, 3.9, 14.69], [0.0, 3.9, 16.64], [1.95, 5.85, 16.64], [1.95, 5.85, 18.59], [0.0, 5.85, 18.59], [1.95, 3.9, 18.59], [-0.03, 3.93, 20.51], [2.0, 5.85, 20.51], [1.9, 5.88, 22.52], [-0.0, 5.87, 22.37], [-5.86, 7.79, 22.46], [-0.01, 3.91, 24.27], [1.88, 5.86, 24.37], [-2.01, 1.9, 7.01], [-3.86, 1.98, 6.92], [1.99, 7.84, 6.92], [-0.03, 7.79, 8.75], [-1.93, 1.96, 8.85], [-1.99, 1.95, 10.82], [-3.88, 1.95, 10.8], [1.98, 7.8, 10.8], [0.0, 7.8, 12.74], [-1.95, 1.95, 12.74], [-1.95, 1.95, 14.69], [-3.9, 1.95, 14.69], [1.95, 7.8, 14.69], [0.0, 7.8, 16.64], [-1.95, 1.95, 16.64], [-1.95, 1.95, 18.59], [-3.9, 1.95, 18.59], [1.95, 7.8, 18.59], [0.01, 7.78, 20.51], [-1.98, 1.94, 20.53], [-1.94, 1.92, 22.53], [-0.02, 9.73, 22.6], [1.94, 7.8, 22.45], [-0.05, 7.76, 24.43], [-1.87, 1.94, 24.42], [3.23, 7.41, 37.88], [-1.44, 8.13, 37.15], [0.99, 8.54, 36.44], [-3.6, 9.2, 36.45], [2.02, 6.39, 35.54], [-2.29, 10.17, 34.53], [-0.07, 9.07, 34.23], [2.13, 6.34, 33.04], [-3.28, 10.67, 32.27], [-0.03, 7.42, 32.27], [-2.18, 8.5, 31.57], [1.25, 8.42, 30.22], [3.53, 7.31, 29.94], [-2.07, 8.46, 29.13], [0.09, 8.99, 27.99], [-4.17, 9.5, 28.07], [1.4, 6.68, 27.38], [-2.01, 9.92, 26.59], [1.93, 4.8, 37.88], [-2.74, 5.53, 37.15], [-0.32, 5.94, 36.44], [-4.9, 6.6, 36.45], [0.72, 3.79, 35.54], [-3.59, 7.57, 34.53], [-1.37, 6.47, 34.23], [0.83, 3.74, 33.04], [-4.58, 8.07, 32.27], [-1.33, 4.82, 32.27], [-3.48, 5.91, 31.51], [0.03, 5.79, 30.33], [2.27, 4.72, 30.03], [-3.45, 5.69, 29.07], [-1.07, 6.3, 28.17], [-5.63, 6.98, 28.2], [0.09, 4.14, 27.46], [-3.23, 7.18, 26.98], [0.63, 2.2, 37.88], [-4.05, 2.93, 37.15], [-1.62, 3.33, 36.44], [-6.2, 4.0, 36.45], [-0.58, 1.19, 35.54], [-4.89, 4.97, 34.53], [-2.67, 3.86, 34.23], [-0.47, 1.14, 33.04], [-5.88, 5.47, 32.27], [-2.63, 2.22, 32.27], [-4.8, 3.29, 31.44], [-1.28, 3.14, 30.33], [0.89, 1.95, 29.97], [-4.7, 3.38, 28.94], [-2.24, 3.62, 28.1], [-6.86, 4.28, 27.84], [-1.34, 1.49, 27.16], [-5.32, 5.48, 26.23]], "relaxed_positions_A": [[-2.01, 5.81, 7.01], [-3.86, 5.88, 6.92], [-1.91, 3.94, 6.92], [-3.94, 3.89, 8.75], [-1.93, 5.86, 8.85], [-1.99, 5.85, 10.82], [-3.88, 5.85, 10.8], [-1.92, 3.9, 10.8], [-3.9, 3.9, 12.74], [-1.95, 5.85, 12.74], [-1.95, 5.85, 14.69], [-3.9, 5.85, 14.69], [-1.95, 3.9, 14.69], [-3.9, 3.9, 16.64], [-1.95, 5.85, 16.64], [-1.95, 5.85, 18.59], [-3.9, 5.85, 18.59], [-1.95, 3.9, 18.59], [-3.84, 3.92, 20.51], [-2.01, 5.89, 20.52], [-1.95, 5.86, 22.57], [-3.92, 5.85, 22.62], [-1.95, 3.89, 22.42], [-3.64, 3.79, 24.34], [-1.77, 5.75, 24.36], [-2.01, 9.71, 7.01], [-3.86, 9.78, 6.92], [-1.91, 7.84, 6.92], [-3.94, 7.79, 8.75], [-1.93, 9.76, 8.85], [-1.99, 9.75, 10.82], [-3.88, 9.76, 10.8], [-1.92, 7.8, 10.8], [-3.9, 7.8, 12.74], [-1.95, 9.76, 12.74], [-1.95, 9.76, 14.69], [-3.9, 9.76, 14.69], [-1.95, 7.8, 14.69], [-3.9, 7.8, 16.64], [-1.95, 9.76, 16.64], [-1.95, 9.76, 18.59], [-3.9, 9.76, 18.59], [-1.95, 7.8, 18.59], [-3.92, 7.8, 20.51], [-1.93, 9.79, 20.59], [-1.95, 9.78, 22.46], [-3.88, 9.79, 22.52], [-1.98, 7.84, 22.59], [-4.0, 7.91, 24.22], [-2.03, 9.78, 24.72], [-5.91, 5.81, 7.01], [0.05, 1.98, 6.92], [-5.81, 3.94, 6.92], [3.87, 7.79, 8.75], [-5.83, 5.86, 8.85], [-5.9, 5.85, 10.82], [0.02, 1.95, 10.8], [-5.82, 3.9, 10.8], [0.0, 0.0, 12.74], [-5.85, 5.85, 12.74], [-5.85, 5.85, 14.69], [0.0, 1.95, 14.69], [-5.85, 3.9, 14.69], [0.0, 0.0, 16.64], [-5.85, 5.85, 16.64], [-5.85, 5.85, 18.59], [0.0, 1.95, 18.59], [-5.85, 3.9, 18.59], [3.86, 7.8, 20.51], [-5.8, 5.8, 20.57], [-5.85, 5.83, 22.49], [0.02, 1.91, 22.43], [-5.81, 3.9, 22.66], [3.84, 7.82, 24.37], [-6.07, 5.99, 24.56], [1.89, 5.81, 7.01], [0.05, 5.88, 6.92], [-5.81, 7.84, 6.92], [-0.03, 3.89, 8.75], [1.97, 5.86, 8.85], [1.91, 5.85, 10.82], [0.02, 5.85, 10.8], [-5.82, 7.8, 10.8], [0.0, 3.9, 12.74], [1.95, 5.85, 12.74], [1.95, 5.85, 14.69], [0.0, 5.85, 14.69], [1.95, 3.9, 14.69], [0.0, 3.9, 16.64], [1.95, 5.85, 16.64], [1.95, 5.85, 18.59], [0.0, 5.85, 18.59], [1.95, 3.9, 18.59], [-0.02, 3.92, 20.52], [2.0, 5.84, 20.5], [1.91, 5.88, 22.52], [0.0, 5.88, 22.36], [-5.86, 7.79, 22.47], [0.01, 3.92, 24.29], [1.89, 5.88, 24.37], [-2.01, 1.9, 7.01], [-3.86, 1.98, 6.92], [1.99, 7.84, 6.92], [-0.03, 7.79, 8.75], [-1.93, 1.96, 8.85], [-1.99, 1.95, 10.82], [-3.88, 1.95, 10.8], [1.98, 7.8, 10.8], [0.0, 7.8, 12.74], [-1.95, 1.95, 12.74], [-1.95, 1.95, 14.69], [-3.9, 1.95, 14.69], [1.95, 7.8, 14.69], [0.0, 7.8, 16.64], [-1.95, 1.95, 16.64], [-1.95, 1.95, 18.59], [-3.9, 1.95, 18.59], [1.95, 7.8, 18.59], [0.01, 7.79, 20.52], [-1.99, 1.94, 20.51], [-1.93, 1.92, 22.53], [-0.02, 9.72, 22.59], [1.95, 7.8, 22.43], [-0.05, 7.75, 24.43], [-1.87, 1.93, 24.39], [3.23, 7.4, 37.9], [-1.44, 8.13, 37.17], [0.99, 8.53, 36.45], [-3.59, 9.2, 36.46], [2.03, 6.39, 35.55], [-2.28, 10.17, 34.55], [-0.06, 9.06, 34.24], [2.13, 6.34, 33.06], [-3.28, 10.67, 32.29], [-0.03, 7.42, 32.28], [-2.18, 8.5, 31.57], [1.26, 8.41, 30.27], [3.52, 7.29, 29.98], [-2.09, 8.48, 29.13], [0.1, 8.98, 27.99], [-4.18, 9.53, 28.07], [1.36, 6.66, 27.46], [-2.02, 9.92, 26.6], [1.93, 4.8, 37.9], [-2.74, 5.53, 37.17], [-0.31, 5.93, 36.45], [-4.89, 6.6, 36.46], [0.73, 3.79, 35.55], [-3.58, 7.57, 34.55], [-1.36, 6.46, 34.24], [0.83, 3.74, 33.06], [-4.58, 8.07, 32.29], [-1.33, 4.82, 32.28], [-3.49, 5.89, 31.52], [0.02, 5.79, 30.37], [2.26, 4.7, 30.05], [-3.46, 5.68, 29.08], [-1.1, 6.33, 28.19], [-5.68, 6.95, 28.21], [0.07, 4.15, 27.49], [-3.26, 7.17, 27.02], [0.63, 2.2, 37.9], [-4.04, 2.92, 37.17], [-1.61, 3.33, 36.45], [-6.19, 4.0, 36.46], [-0.57, 1.18, 35.55], [-4.88, 4.97, 34.55], [-2.67, 3.86, 34.24], [-0.47, 1.14, 33.06], [-5.88, 5.47, 32.29], [-2.63, 2.22, 32.28], [-4.79, 3.3, 31.44], [-1.28, 3.14, 30.39], [0.89, 1.98, 30.03], [-4.72, 3.35, 28.94], [-2.25, 3.61, 28.15], [-6.88, 4.31, 27.87], [-1.32, 1.49, 27.34], [-5.31, 5.45, 26.23]], "largest_force_eV_per_A": 0.069}, "notes_on_the_results": {"warnings": ["The Fermi level has reached r²SCAN's own conduction band, whose carriers hold it back, so the barriers are less sure. The edges are read just behind the relaxed atoms.", "The joined cell has rearranged, moving an atom of Ge in PtGe₂ by 1.5 Å, and another search could end elsewhere."]}, "run_times": ["structure search with the learned potential PET-MAD and D3 (179 atoms): 541 s on 16 vCPUs (AMD EPYC).", "r²SCAN+rVV10 potentials and edges of a bulk crystal in our DFT code (5 atoms): 4 s on 16 vCPUs (AMD EPYC).", "HSE06 band edges of a bulk crystal in our DFT code (5 atoms): 5 s on 16 vCPUs (Intel Xeon).", "r²SCAN+rVV10 relaxation of a slab in our DFT code, 5 runs (54 to 179 atoms): 41 to 505 s each on 16 vCPUs (AMD EPYC).", "r²SCAN+rVV10 single point of a slab in our DFT code, 2 runs (179 atoms): 360 to 513 s each on 60 vCPUs (AMD EPYC, Intel Xeon).", "r²SCAN+rVV10 single point of a slab in our DFT code, 3 runs (54 to 125 atoms): 66 to 190 s each on 16 vCPUs (AMD EPYC)."]}